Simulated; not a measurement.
{"series": "Local modes of Y_La–H_i in hexagonal La₂O₃, by charge", "what_changes": "the charge", "about": "These values are gathered from the members' own records, and the series may have further members that aren't given here. A pair of members is compared in the methods that have both. The methods disagree on it if two put it in opposite orders, each by more than any stated margin, and it's otherwise too close to tell if one is within that margin. Signs are counted likewise. A percentage is null where the mean size is within the margin. Agreement between methods doesn't show that they're right.", "quantities": [{"quantity": "the harmonic wavenumber of the highest local vibrational mode of the defect's light atoms and their neighbours, in cm⁻¹", "methods_and_checks": ["Plane-wave PAW DFT in VASP, by finite displacements, in cells of 64 to 224 sites. Each method relaxes the defect itself, on one fixed lattice. A mode counts as local only outside the host's phonon bands, so a defect with none may still vibrate faster than one whose mode lies in a gap between them. Another method's value is for the mode that is highest in r²SCAN, though it may not be that method's own highest. It's r²SCAN's value times their ratio, which may be from a smaller cell or fewer k-points. A small v is a vacancy. For modes of H, r²SCAN passed a check against 43 measured lines, mostly stretches, in Si, Ge, III–V and II–VI compounds and oxides. Taking the anharmonic fundamental where one is given, it was 3.3% off on average and 12% at worst, and its changes between defects in one host were 15% off, with the right sign in all 61 that were over 3%. Ten of those stretches have only a harmonic value, which was 5% too high on average. With the same anharmonic shifts, HSE06 was about 4% off (mostly too high), PBEsol 6% (mostly too low) and RPBE 3%."], "members": [{"member": "-1", "note": "In r²SCAN it lies 82% above the host's phonon bands. The light atom with the largest share is H (95%), which is nearest to O at 2.55 Å and O at 2.56 Å.", "r²SCAN": 1007.0, "HSE06": 1031.0, "PBEsol": 963.0, "RPBE": 979.0}, {"member": "+1", "note": "In r²SCAN it lies 513% above the host's phonon bands. The light atom with the largest share is H (94%), which is nearest to O at 0.98 Å and Y at 2.41 Å.", "r²SCAN": 3383.0, "HSE06": 3499.0, "PBEsol": 3129.0, "RPBE": 3290.0}], "agreement": {"margin": 10.0, "all methods": {"on_each_member's_sign": {"agree": 2, "disagree": 0}, "on_each_pair's_order": {"agree": 1, "disagree": 0}}, "HSE06 against r²SCAN": {"on_each_member's_sign": {"agree": 2, "disagree": 0}, "on_each_pair's_order": {"agree": 1, "disagree": 0}, "mean_difference": 70.0, "mean_absolute_difference_as_percent_of_the_mean_size": 3.2, "mean_absolute_difference_in_changes_between_members_as_percent_of_their_mean_size": 3.9}, "PBEsol against r²SCAN": {"on_each_member's_sign": {"agree": 2, "disagree": 0}, "on_each_pair's_order": {"agree": 1, "disagree": 0}, "mean_difference": -149.0, "mean_absolute_difference_as_percent_of_the_mean_size": 6.8, "mean_absolute_difference_in_changes_between_members_as_percent_of_their_mean_size": 8.8}, "RPBE against r²SCAN": {"on_each_member's_sign": {"agree": 2, "disagree": 0}, "on_each_pair's_order": {"agree": 1, "disagree": 0}, "mean_difference": -60.5, "mean_absolute_difference_as_percent_of_the_mean_size": 2.8, "mean_absolute_difference_in_changes_between_members_as_percent_of_their_mean_size": 2.7}}}]}